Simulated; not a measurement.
{"property": "how strain changes a point defect's energies", "host": "polar orthorhombic HfO2", "formula": "HfO2", "defect": "Ti on a site of Hf paired with a vacancy of O", "symbol": "Ti_Hf–v_O", "method": "Plane-wave PAW DFT, in a supercell of 144 sites with one k-point away from Γ, Gaussian smearing of 0.01 eV and no symmetry, at 0 K and without vibrations, dispersion or spin–orbit coupling. Each charge starts from its own lowest site, structure and spin, which a search of many sites, rebonded shapes and random moves had found in r²SCAN and HSE06, without strain and with an older build. HSE06 relaxed the atoms to 0.005 eV/Å without strain, and to 0.01 at each strain of the series. DD-r²SCAN and r²SCAN each moved the atoms again, without strain. Each method has its own lattice and elastic constants, and its cutoff's middle is 510 eV in HSE06, 570 eV in DD-r²SCAN and 570 eV in r²SCAN. DD-r²SCAN is a dielectric-dependent global hybrid on r²SCAN, whose 21.2% of exact exchange is the inverse of r²SCAN's optical permittivity. Each relaxed cell was searched for lower electronic states, with an open shell's net spin held. A strained one starts from the unstrained structure and magnetic order, so another form may come lower under strain. Dipoles come from the stress less the perfect supercell's, averaged over the defect's own symmetry. Charged formation energies have Kumagai and Oba's correction, with r²SCAN's static permittivity and its slope in the strain. Their dipoles take the band edge's own slope, in place of the program's estimated offset.", "known_error": "Against measurements, and as a share of their mean size, HSE06 missed the volumes of 12 dopants in Si, Ge, GaAs and diamond by 20% on average, the pressure shifts of 16 levels in Si, Ge, GaAs and InP by 19%, and the traceless dipoles of 6 defects in Si and diamond by 26%, with every clear sign right. Most of those levels' shifts are largely the band's own. No other host was checked, and so no oxide or nitride.", "definitions": "Strain and stress are positive in tension. The conventional cell's a lies along x and its b in the plane of x and y, and tensors are listed as xx, yy, zz, yz, xz and xy. The elastic dipole is minus the formation energy's slope in the strain, with the atoms' chemical potentials fixed. The relaxation volume is that energy's slope in the pressure, where 1 Å³ is 6.24 meV/GPa. It's the crystal's change of volume at a fixed number of sites. An atom's listed neighbours are only its nearest, and may leave out bonds that are over about a tenth longer. So these volumes and the series leave out the new site that a vacancy's atom may take elsewhere, which its formation volume and enthalpy would include. A charged defect's values depend on where its electrons go, and have the Fermi level tied to the valence band's top unless they name the conduction band. Where a strain splits either edge, dipoles and slopes take its mean, while the series takes the highest valence state and the lowest conduction one. Under biaxial strain the crystal is a film on the named plane with a free face, and under uniaxial stress a bar along the named direction with free sides, both by linear elasticity. The values hold only for the printed form and its copies under the host's symmetry. Any form on an unlike site or along an unlike bond wasn't strained, though it can lie close in energy and have slopes of the other sign.", "notes": ["By the search it can also take the charge -4 and -2, at which it wasn't strained.", "All the methods share a supercell and k-point that needn't have the host's symmetry. Where an unpaired electron has nearly equal orbitals to choose from, that can pick one or turn the dipole."], "host_crystal": {"space_group": "Pca2_1", "a_b_c_Å": {"HSE06": [5.245, 5.034, 5.061], "DD-r²SCAN": [5.226, 5.017, 5.043], "r²SCAN": [5.246, 5.03, 5.059]}, "volume_per_atom_Å3": {"HSE06": 11.14, "DD-r²SCAN": 11.02, "r²SCAN": 11.12}, "bulk_modulus_GPa": {"HSE06": 222, "DD-r²SCAN": 235, "r²SCAN": 223}, "elastic_constants_in_HSE06_GPa": {"C11": 384, "C12": 146, "C13": 108, "C22": 425, "C23": 134, "C33": 416, "C44": 100, "C55": 93, "C66": 137}, "band_gap_eV": {"HSE06": 6.09, "DD-r²SCAN": 6.9, "r²SCAN": 4.94}, "gap_under_pressure_meV_per_GPa": {"HSE06": 8.8, "DD-r²SCAN": 11.3, "r²SCAN": 11.1}, "dipole_to_add_per_unit_charge_for_the_conduction_band_in_HSE06_eV": [-0.1, 2.9, 3.4, 0.0, 0.0, 0.0]}, "states": [{"charge": 2, "net_spin_μB": 0, "structure_in_HSE06": {"point_group_within_0.1_Å": "1", "in_words": "One Ti has 6 O at 1.85 to 2.18 Å, and lies 0.24 Å from a site of Hf, which in the perfect crystal has 7 neighbours at a mean 2.15 Å. A site of O, which in the perfect crystal has 4 neighbours at a mean 2.18 Å, is empty, with 3 Hf at 2.28 to 2.40 Å and 1 Ti at 2.48 Å from its middle. The host's other largest moves are O by 0.42 Å and O by 0.33 Å.", "nearest_atoms_Å": ["Ti 0.86 0.57 0.68", "O -0.15 1.87 -0.15", "O 1.27 1.41 2.37", "O 1.42 -0.71 -0.68", "O 2.47 1.42 -0.06", "O -0.63 -0.58 1.51", "O 1.99 -0.90 1.83", "Hf -2.36 0.51 -2.02", "Hf 0.45 -2.05 -1.95", "Hf -2.03 -2.11 0.75"]}, "Bader_charges_and_volumes_in_HSE06": "Ti +2.44 e and 7.0 Å³; the perfect host's Hf +2.78 e and 9.7 Å³; the perfect host's O -1.39 e and 11.9 Å³", "elastic_dipole_eV": {"HSE06": [-1.7, -5.8, -10.5, 4.4, 4.1, 1.3], "DD-r²SCAN": [-2.7, -6.2, -11.4, 4.7, 3.9, 1.7], "r²SCAN": [-2.1, -5.3, -10.9, 4.3, 3.7, 1.7]}, "relaxation_volume_Å3": {"HSE06": -4.3, "DD-r²SCAN": -4.7, "r²SCAN": -4.4}, "relaxation_volume_with_the_Fermi_level_at_the_conduction_band_Å3": {"HSE06": -1.5, "DD-r²SCAN": -1.0, "r²SCAN": -0.8}, "slopes_of_the_formation_energy": {"meV_per_%_of_biaxial_strain": {"(0 0 1)": {"HSE06": 14, "DD-r²SCAN": 21, "r²SCAN": 9}}, "meV_per_%_of_strain_under_uniaxial_stress": {"[1 0 0]": {"HSE06": -18, "DD-r²SCAN": -12, "r²SCAN": -14}}}}, {"charge": 1, "net_spin_μB": 1, "structure_in_HSE06": {"point_group_within_0.04_Å": "1", "in_words": "One Ti has 6 O at 1.91 to 2.29 Å, and lies 0.26 Å from a site of Hf, which in the perfect crystal has 7 neighbours at a mean 2.15 Å. A site of O, which in the perfect crystal has 4 neighbours at a mean 2.18 Å, is empty, with 3 Hf at 2.26 to 2.44 Å and 1 Ti at 2.40 Å from its middle. The host's other largest moves are O by 0.30 Å. The largest moments, in μB, are 0.84 on Ti.", "nearest_atoms_Å": ["Ti -0.59 0.77 0.70", "O -1.33 2.31 -0.14", "O -1.86 -0.35 1.81", "O 0.08 1.60 2.43", "O 1.20 1.51 -0.17", "O 0.75 -0.74 1.62", "O 0.77 -0.79 -2.94", "Hf -0.91 -1.82 -2.02", "O -1.94 -0.39 -0.74", "Hf 1.88 0.73 -1.95", "Hf 2.24 -1.87 0.70"]}, "Bader_charges_and_volumes_in_HSE06": "Ti +2.09 e and 9.2 Å³", "elastic_dipole_eV": {"HSE06": [-1.1, -2.5, -7.1, -2.2, 4.5, -1.7], "DD-r²SCAN": [-1.5, -2.5, -7.5, -2.4, 4.4, -1.8], "r²SCAN": [-1.9, -4.0, -8.6, -2.1, 4.0, -1.9]}, "relaxation_volume_Å3": {"HSE06": -2.6, "DD-r²SCAN": -2.7, "r²SCAN": -3.5}, "relaxation_volume_with_the_Fermi_level_at_the_conduction_band_Å3": {"HSE06": -1.2, "DD-r²SCAN": -0.9, "r²SCAN": -1.7}, "slopes_of_the_formation_energy": {"meV_per_%_of_biaxial_strain": {"(0 0 1)": {"HSE06": -5, "DD-r²SCAN": -5, "r²SCAN": 8}}, "meV_per_%_of_strain_under_uniaxial_stress": {"[1 0 0]": {"HSE06": -9, "DD-r²SCAN": -6, "r²SCAN": -8}}}}, {"charge": -1, "net_spin_μB": 1, "structure_in_HSE06": {"point_group_within_0.04_Å": "1", "in_words": "One Ti has 5 O at 1.99 to 2.15 Å, and lies 0.20 Å from a site of Hf, which in the perfect crystal has 7 neighbours at a mean 2.15 Å. A site of O, which in the perfect crystal has 4 neighbours at a mean 2.18 Å, is empty, with 3 Hf at 2.06 to 2.24 Å and 1 Ti at 2.07 Å from its middle. The largest moments, in μB, are 0.88 on Ti.", "nearest_atoms_Å": ["Ti -0.54 0.68 -0.56", "O -0.14 1.64 1.13", "Hf 1.89 -1.62 -0.69", "O 0.35 -0.67 -1.87", "Hf 1.60 0.67 1.79", "O -2.07 -0.29 0.55", "O 1.05 1.75 -1.48", "O -1.57 2.36 -1.41", "Hf -1.06 -1.63 1.79"]}, "Bader_charges_and_volumes_in_HSE06": "Ti +1.90 e and 9.6 Å³", "elastic_dipole_eV": {"HSE06": [-3.3, -1.7, -4.6, -0.2, 0.5, 2.5], "DD-r²SCAN": [-3.7, -1.7, -4.7, -0.4, 0.2, 2.3], "r²SCAN": [-3.4, -1.9, -5.1, -0.1, 0.4, 2.6]}, "relaxation_volume_Å3": {"HSE06": -2.4, "DD-r²SCAN": -2.4, "r²SCAN": -2.6}, "relaxation_volume_with_the_Fermi_level_at_the_conduction_band_Å3": {"HSE06": -3.8, "DD-r²SCAN": -4.2, "r²SCAN": -4.3}, "slopes_of_the_formation_energy": {"meV_per_%_of_biaxial_strain": {"(0 0 1)": {"HSE06": 24, "DD-r²SCAN": 27, "r²SCAN": 23}}, "meV_per_%_of_strain_under_uniaxial_stress": {"[1 0 0]": {"HSE06": 21, "DD-r²SCAN": 24, "r²SCAN": 20}}}}], "levels": [{"transition": "(+2/+1)", "notes": ["These charges' lowest forms are different centres, on unlike sites, along unlike axes or with their parts exchanged. So this level and its shifts hold only if the defect can move from one to the other."], "above_the_valence_band_eV": {"HSE06": 3.35, "DD-r²SCAN": 3.68, "r²SCAN": 2.78}, "growth_of_its_distance_from_the_valence_band_meV_per_GPa": {"HSE06": 11, "DD-r²SCAN": 12, "r²SCAN": 6}, "growth_of_its_distance_from_the_conduction_band_meV_per_GPa": {"HSE06": -2, "DD-r²SCAN": -1, "r²SCAN": 5}}, {"transition": "(+1/-1)", "notes": ["These charges' lowest forms are different centres, on unlike sites, along unlike axes or with their parts exchanged. So this level and its shifts hold only if the defect can move from one to the other."], "above_the_valence_band_eV": {"HSE06": 4.23, "DD-r²SCAN": 4.67, "r²SCAN": 3.46}, "growth_of_its_distance_from_the_valence_band_meV_per_GPa": {"HSE06": 1, "DD-r²SCAN": 1, "r²SCAN": 3}, "growth_of_its_distance_from_the_conduction_band_meV_per_GPa": {"HSE06": 8, "DD-r²SCAN": 10, "r²SCAN": 8}}], "agreement_of_the_methods": "Each of the defect's volumes and slopes has 3 methods. Of the 15 that aren't close to zero, they differ on the sign of 2 (the biaxial slope for the charge +1 on (0 0 1) and the shift of (+2/+1) from the conduction band), and their range is a median 28% of the largest size. They agree on the order of the charges' volumes.", "series_in_HSE06": {"hydrostatic_pressure": {"volume_change_%": [-1.5, 0.0, 1.5], "pressure_GPa": [3.48, 0.0, -3.15], "band_gap_eV": [6.121, 6.085, 6.062], "charge_+2": {"change_in_formation_energy_meV": [-99, 0, 72], "the_same_at_the_conduction_band_meV": [-28, 0, 25], "mean_distance_from_Ti_to_its_5_nearest_O_Å": [1.944, 1.949, 1.952], "mean_distance_from_an_empty_site_of_O_to_its_neighbours_Å": [2.362, 2.376, 2.389]}, "charge_+1": {"change_in_formation_energy_meV": [-64, 0, 42], "the_same_at_the_conduction_band_meV": [-28, 0, 18], "mean_distance_from_Ti_to_its_4_nearest_O_Å": [2.015, 2.021, 2.027], "mean_distance_from_an_empty_site_of_O_to_its_neighbours_Å": [2.334, 2.355, 2.376]}, "charge_-1": {"change_in_formation_energy_meV": [-56, 0, 42], "mean_distance_from_Ti_to_its_5_nearest_O_Å": [2.084, 2.092, 2.1], "mean_distance_from_an_empty_site_of_O_to_its_neighbours_Å": [2.109, 2.121, 2.134]}, "(+2/+1)_between_different_centres_above_the_valence_band_eV": [3.39, 3.355, 3.324], "(+1/-1)_between_different_centres_above_the_valence_band_eV": [4.23, 4.226, 4.227]}, "biaxial_strain_on_(0 0 1)": {"strain_%": [-2.0, -1.0, 0.0, 1.0, 2.0], "stress_GPa": [-10.51, -5.04, 0.0, 4.52, 8.34], "volume_change_per_unit_strain": 1.42, "band_gap_eV": [6.093, 6.098, 6.085, 6.081, 6.102], "rise_of_the_valence_top_beyond_its_mean_slope_meV": [17, -2, 0, -3, -18], "charge_+2": {"change_in_formation_energy_meV": [-54, -31, 0, -9, -61], "the_same_at_the_conduction_band_meV": [-38, -6, 0, -18, -28], "mean_distance_from_Ti_to_its_5_nearest_O_Å": [1.943, 1.946, 1.949, 1.95, 1.951], "mean_distance_from_an_empty_site_of_O_to_its_neighbours_Å": [2.356, 2.366, 2.376, 2.385, 2.396]}, "charge_+1": {"change_in_formation_energy_meV": [-40, -13, 0, -24, -83], "the_same_at_the_conduction_band_meV": [-33, 0, 0, -28, -66], "mean_distance_from_Ti_to_its_4_nearest_O_Å": [2.005, 2.013, 2.021, 2.028, 2.033], "mean_distance_from_an_empty_site_of_O_to_its_neighbours_Å": [2.316, 2.336, 2.355, 2.374, 2.393]}, "charge_-1": {"change_in_formation_energy_meV": [-142, -41, 0, 7, -11], "mean_distance_from_Ti_to_its_5_nearest_O_Å": [2.078, 2.085, 2.092, 2.099, 2.104], "mean_distance_from_an_empty_site_of_O_to_its_neighbours_Å": [2.099, 2.111, 2.121, 2.132, 2.143]}, "(+2/+1)_between_different_centres_above_the_valence_band_eV": [3.368, 3.373, 3.355, 3.34, 3.333], "(+1/-1)_between_different_centres_above_the_valence_band_eV": [4.176, 4.212, 4.226, 4.242, 4.262]}, "uniaxial_stress_along_[1 0 0]": {"strain_%": [-1.0, 0.0, 1.0], "stress_GPa": [-3.36, 0.0, 3.11], "volume_change_per_unit_strain": 0.54, "band_gap_eV": [6.071, 6.085, 6.102], "charge_+2": {"change_in_formation_energy_meV": [7, 0, -28], "the_same_at_the_conduction_band_meV": [-22, 0, 5], "mean_distance_from_Ti_to_its_5_nearest_O_Å": [1.949, 1.949, 1.948], "mean_distance_from_an_empty_site_of_O_to_its_neighbours_Å": [2.374, 2.376, 2.378]}, "charge_+1": {"change_in_formation_energy_meV": [1, 0, -15], "the_same_at_the_conduction_band_meV": [-14, 0, 1], "mean_distance_from_Ti_to_its_4_nearest_O_Å": [2.019, 2.021, 2.023], "mean_distance_from_an_empty_site_of_O_to_its_neighbours_Å": [2.348, 2.355, 2.362]}, "charge_-1": {"change_in_formation_energy_meV": [-28, 0, 13], "mean_distance_from_Ti_to_its_5_nearest_O_Å": [2.092, 2.092, 2.092], "mean_distance_from_an_empty_site_of_O_to_its_neighbours_Å": [2.118, 2.121, 2.124]}, "(+2/+1)_between_different_centres_above_the_valence_band_eV": [3.348, 3.355, 3.367], "(+1/-1)_between_different_centres_above_the_valence_band_eV": [4.212, 4.226, 4.241]}}, "run_times": ["HSE06 relaxation and search for lower states of the perfect supercell, in the DFT code (144 atoms): 43 s on one H200.", "HSE06 relaxation and search for lower states, in the DFT code, 3 runs (143 atoms): 41 to 56 s each on one H100.", "HSE06 relaxations and searches for lower states under strain of the perfect supercell, in the DFT code, 3 runs (144 atoms): 71 to 142 s each on one H200.", "HSE06 relaxations and searches for lower states under strain, in the DFT code, 3 runs (143 atoms): 295 to 396 s each on one H100.", "DD-r²SCAN relaxation and search for lower states of the perfect supercell, in the DFT code (144 atoms): 57 s on one H100.", "DD-r²SCAN relaxation and search for lower states, in the DFT code, 3 runs (143 atoms): 53 to 78 s each on one H100.", "r²SCAN relaxation and search for lower states of the perfect supercell, in the DFT code (144 atoms): 171 s on 16 vCPUs (AMD EPYC).", "r²SCAN relaxation and search for lower states, in the DFT code, 3 runs (143 atoms): 289 to 437 s each on 16 vCPUs (AMD EPYC, Intel Xeon)."]}